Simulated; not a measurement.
{"material": "Im-3m W(110) on Ia-3 Pr₂O₃(110)", "family": "metals on semiconductors and insulators", "design": {"substrate": "Pr2O3 Ia-3", "film": "W", "fit": 1}, "method": "One abrupt interface between two stoichiometric slabs in vacuum, at 0 K, with the film strained to the substrate. Indices are on the axes of each space group's standard setting. Each crystal was relaxed beforehand in r²SCAN+rVV10 in VASP. The learned potential PET-MAD ranked its faces and endings, and with D3 chose the arrangement, and but for magnetic metals and some other magnets set the film's thinning and inner displacements and each slab's far face, which DFT holds as they are. r²SCAN+rVV10 in our DFT code (PAW, 480 eV, dipole correction) relaxed up to 6 Å on each side of the interface, and the same atoms of each slab alone, for up to three pairs of endings. The values are those of the pair with the highest work of separation less the cost of its two cuts, which is the potential's less what the bare slabs gain in DFT. Band edges are those of the unstrained bulk crystals in HSE06, plus any spin–orbit shift from r²SCAN in VASP, lined up by the atoms' potentials in each slab's middle, and followed to the interface along any field there.", "check_against_measurements": {"summary": "The barriers were compared with published measurements on 249 pairs, whatever face was measured and with a pair's two barriers related by its measured gap, and were 0.45 eV off for electrons and 0.53 for holes (root mean square), with the largest misses on wide gaps. Their differences between two substrates under one metal beat predicting none, though for electrons only narrowly without the gaps of over 5 eV, but those between two metals on one substrate didn't: they were 0.44 eV off against 0.38, though 70% of those measured at 0.2 eV or more had the right sign. The works were compared with those of 62 pairs, mostly from liquid drops on ceramics or glass and then raised by 28% (the median by which the solid metals' calculated surface energies exceed their liquids' measured surface tensions), and were 0.76 J/m² too high on average, most of all on nitrides, SiC and diamond, and their differences were worse than predicting none (1.04 against 0.54 J/m²). The dipole is unchecked. Where two metals' barriers were calculated to differ by 0.65 eV or more, the measured difference was typically a third of that, so a ranking of metals is the calculation's, and may not hold in real contacts. The 25 electron barriers that were calculated at 0.6 eV or less, with 1.5 eV or more for holes, were 0.5 eV too low on average. About a fifth of the library was added after this comparison: most of its magnets, ordered alloys and semimetals, every crystal of over 24 atoms, and those with Pr, Nd or a noble gas. Eleven electron barriers with those metals, seven of them Cr's, were then 0.77 eV off, or 0.43 without Cr on BN, which was 2.2 eV too low. Three more were stopped unfinished.", "properties": {"electron barrier": {"bar": "missed, with an error in a change of substrate of 0.63 eV, against a bar of 0.40 and 1.31 for predicting no change", "least_change_taken_as_resolved": "0.65 eV"}, "hole barrier": {"bar": "missed, with an error in a change of substrate of 0.80 eV, against a bar of 0.40 and 1.71 for predicting no change", "least_change_taken_as_resolved": "0.8 eV"}}, "failed": {"a barrier's change between two metals on one substrate": "an error of 0.44 eV, against a bar of 0.40 and 0.38 for predicting no change", "work of separation": "an error in a change of 1.04 J/m², against a bar of 0.45 and 0.54 for predicting no change"}}, "warnings": ["The 4f electrons of Pr are held in the core, as for a trivalent atom, by pslibrary's PAW files with an added f projector that was set by agreement with VASP.", "Only those faces of Pr₂O₃ that have small cells were tried, so it may have one of lower energy.", "In real Pr₂O₃, 4f levels can lie inside this gap, which may then be narrower by over 1 eV, with a higher valence edge, and neither code has them.", "Nothing tests how far the two crystals would react in time, or whether this interface could be grown. Other faces, endings or oxygen contents can give very different values."], "caution": "Some of these results are doubtful; see the notes after them.", "substrate": {"formula": "Pr2O3", "space_group": "Ia-3", "lattice_lengths_A": [11.216, 11.216, 11.216], "face": "(110)", "cells_in_the_ending": 1, "outer_planes_before_relaxing": "PrO₃, Pr₃O₂ at 0.4 Å, O at 0.6 Å, Pr₃O₃ at 2.2 Å", "on_the_relaxed_bare_face": "each element's outermost atom lies at a depth of 0.0 Å for O and 0.1 Å for Pr", "hse06_gap_eV": 5.04, "r2scan_rvv10_gap_without_spin_orbit_coupling_eV": 4.01, "spin_orbit_coupling_included": true, "bare_ionisation_energy_eV": 5.56, "bare_electron_affinity_eV": 0.52}, "film": {"formula": "W", "space_group": "Im-3m", "lattice_lengths_A": [3.159, 3.159, 3.159], "face": "(110)", "cells_in_the_ending": 1, "outer_planes_before_relaxing": "W, W at 2.2 Å", "note": "The lattice lengths are the unstrained crystal's, and the bare levels the strained film's.", "bare_work_function_eV": 4.87}, "fit": "12 cells of W(110) on 1 of Pr₂O₃(110), with [2-21] along [1-1-1], in 89.0 Å² and 172 atoms; the film is strained by +2.5% and +2.5% in the plane and −1.8% along its normal", "values": {"electron_barrier_eV": 1.3, "hole_barrier_eV": 3.74, "work_of_separation_J_per_m2": 1.58, "shortest_distance_across_A": 1.85, "interface_dipole_eV": 3.05}, "standard_errors": {}, "definitions": {"electron_barrier_eV": "The substrate's conduction edge less the Fermi level.", "hole_barrier_eV": "The Fermi level less the substrate's valence edge.", "work_of_separation_J_per_m2": "The energy to part the interface into two relaxed slabs, with the film still strained.", "shortest_distance_across_A": "The shortest distance between an atom of the substrate and one of the film.", "interface_dipole_eV": "How far joining raises the film's levels against the substrate's, from where a common vacuum level puts them."}, "search": ["the learned potential PET-MAD, with D3's dispersion, relaxed 32 placings of 2 pairs of endings, and has a work of separation of 1.40 J/m² for this one", "Pr₂O₃ ends, before relaxing and in one cell of its face, in PrO₃, Pr₃O₂ at 0.4 Å, O at 0.6 Å, Pr₃O₃ at 2.2 Å", "the potential has no spin, and was given La in place of Pr"], "other_endings": ["in the same DFT with Pr₂O₃ ending in Pr₃O₃, PrO₃ at 0.4 Å, PrO₃ at 2.0 Å, Pr₃O₂ at 2.3 Å, which ranks 0.07 J/m² behind: electron barrier 1.34 eV, hole barrier 3.70 eV, dipole +3.20 eV and work of separation 1.52 J/m², with a bare ionisation energy of 5.37 eV for Pr₂O₃ and W–O nearest across (its joined cell's furthest atom, of O, moved 1.57 Å; less sure, for a rearranged joined cell)"], "bonding": "shortest distance across 1.85 Å (W–O, the film's atom first); contacts within 1.17 times their covalent radii and 0.7 Å of both atoms' shortest: W–O 4.5 per nm² at 1.85–2.21 Å, W–Pr 7.9 per nm² at 2.88–3.61 Å", "structure": {"cell_A": [[9.713, 0.0, 0.0], [-3.238, 9.158, 0.0], [0.0, 0.0, 44.8]], "symbols": "Pr O O O Pr Pr O O O Pr O Pr O O Pr Pr O O Pr O Pr O O O Pr Pr O O O Pr O Pr O O Pr Pr O O Pr O Pr O O O Pr Pr O O O Pr O Pr O O Pr Pr O O Pr O Pr O O O Pr Pr O O O Pr O Pr O O Pr Pr O O Pr O Pr O O O Pr Pr O O O Pr O Pr O O Pr Pr O O Pr O W W W W W W W W W W W W W W W W W W W W W W W W W W W W W W W W W W W W W W W W W W W W W W W W W W W W W W W W W W W W W W W W W W W W W W W W", "substrate_atoms": 100, "positions_from_the_learned_potential_A": [[1.83, 5.55, 6.65], [5.8, 8.46, 6.75], [5.51, 0.89, 6.73], [4.16, 5.48, 6.83], [4.65, 3.16, 6.89], [-1.8, 7.78, 6.88], [6.87, 3.48, 7.16], [2.13, 3.39, 7.05], [-0.45, 5.91, 6.95], [7.79, 1.26, 7.07], [-0.82, 9.1, 8.42], [4.7, 6.98, 8.48], [2.19, 6.78, 8.57], [-0.58, 2.38, 8.72], [-1.57, 4.56, 8.72], [1.6, 9.15, 8.78], [7.09, 6.78, 8.8], [4.24, 2.36, 9.03], [1.75, 2.19, 9.04], [7.22, 0.1, 9.06], [-1.45, 7.88, 10.61], [7.03, 3.44, 10.65], [4.31, 5.92, 10.64], [-0.54, 5.6, 10.75], [1.8, 5.99, 10.82], [8.25, 1.41, 10.81], [2.2, 3.65, 10.9], [0.87, 8.29, 10.96], [0.87, 0.89, 10.97], [4.69, 3.57, 11.03], [4.12, 9.15, 12.51], [7.9, 4.72, 12.59], [-2.46, 7.11, 12.61], [4.01, 1.98, 12.73], [4.86, 6.87, 12.83], [1.62, 2.29, 12.83], [-0.78, 2.6, 12.93], [2.46, 6.63, 13.05], [1.81, 9.02, 13.07], [5.59, 4.59, 13.14], [8.29, 1.01, 14.57], [2.35, 3.7, 14.65], [-0.89, 5.45, 14.66], [1.05, 0.93, 14.74], [-1.81, 7.74, 14.81], [4.66, 3.16, 14.81], [0.53, 8.17, 14.88], [5.43, 7.85, 14.96], [5.94, 1.16, 14.98], [1.42, 5.86, 15.05], [5.7, 4.51, 16.48], [1.42, 2.43, 16.56], [8.67, 2.24, 16.58], [2.71, 7.0, 16.7], [4.86, 0.0, 16.79], [-1.62, 4.58, 16.79], [3.77, 2.15, 16.89], [-2.19, 6.92, 17.01], [5.05, 6.73, 17.03], [0.78, 4.65, 17.11], [5.05, 3.3, 18.54], [0.53, 8.0, 18.61], [1.05, 1.31, 18.63], [5.94, 0.99, 18.71], [8.29, 1.42, 18.78], [1.81, 6.0, 18.78], [5.43, 8.23, 18.84], [7.36, 3.71, 18.93], [4.12, 5.46, 18.94], [-1.81, 8.15, 19.01], [0.88, 4.66, 20.56], [4.71, 0.14, 20.6], [4.11, 2.53, 20.66], [7.3, 6.59, 20.76], [1.67, 2.34, 20.69], [4.88, 6.86, 20.77], [2.46, 7.17, 20.98], [8.98, 2.07, 21.06], [-1.44, 4.47, 21.01], [2.33, 0.04, 20.96], [1.87, 5.58, 22.64], [5.61, 8.22, 22.59], [5.82, 0.93, 22.68], [4.33, 5.44, 22.64], [4.73, 3.14, 22.88], [-1.69, 7.92, 22.75], [7.12, 3.61, 22.97], [2.11, 3.28, 22.84], [-0.47, 5.89, 23.07], [8.05, 1.22, 23.14], [3.04, 0.32, 23.66], [4.93, 6.84, 24.52], [2.62, 6.65, 25.01], [-0.54, 2.33, 25.07], [-1.37, 4.52, 24.73], [1.77, 8.84, 24.62], [-2.71, 8.23, 25.06], [3.73, 3.41, 25.11], [1.82, 1.94, 24.73], [4.16, 9.01, 25.12], [4.8, 7.46, 38.15], [4.27, 8.98, 36.05], [4.81, 7.45, 33.85], [4.28, 8.98, 31.65], [4.82, 7.48, 29.38], [4.17, 9.07, 27.09], [-2.21, 6.69, 38.15], [-2.75, 8.22, 36.05], [-2.2, 6.69, 33.85], [-2.76, 8.22, 31.65], [-2.2, 6.68, 29.5], [-2.64, 8.15, 26.93], [0.49, 5.93, 38.15], [-0.05, 7.45, 36.05], [0.5, 5.93, 33.85], [-0.04, 7.45, 31.68], [0.54, 5.94, 29.48], [-0.03, 7.44, 27.4], [3.19, 5.17, 38.15], [2.65, 6.69, 36.05], [3.19, 5.16, 33.85], [2.67, 6.69, 31.64], [3.2, 5.17, 29.45], [2.63, 6.63, 27.08], [5.88, 4.4, 38.15], [5.35, 5.93, 36.05], [5.89, 4.4, 33.85], [5.35, 5.93, 31.66], [5.84, 4.39, 29.47], [5.37, 5.87, 27.39], [-1.13, 3.64, 38.15], [-1.67, 5.16, 36.05], [-1.12, 3.64, 33.85], [-1.67, 5.16, 31.66], [-1.12, 3.62, 29.49], [-1.68, 5.2, 27.46], [1.57, 2.88, 38.15], [1.03, 4.4, 36.05], [1.57, 2.87, 33.85], [1.04, 4.4, 31.68], [1.59, 2.89, 29.47], [1.05, 4.42, 27.42], [4.26, 2.11, 38.15], [3.73, 3.64, 36.05], [4.27, 2.11, 33.85], [3.73, 3.64, 31.66], [4.27, 2.11, 29.5], [3.77, 3.57, 26.97], [6.96, 1.35, 38.15], [6.43, 2.87, 36.05], [6.97, 1.35, 33.85], [6.43, 2.87, 31.67], [7.0, 1.37, 29.46], [6.43, 2.88, 27.39], [-0.05, 0.59, 38.15], [-0.59, 2.11, 36.05], [-0.04, 0.58, 33.85], [-0.58, 2.1, 31.65], [-0.09, 0.56, 29.4], [-0.59, 2.19, 27.14], [-0.59, 8.98, 38.15], [2.11, 1.35, 36.05], [-0.58, 8.98, 33.85], [2.11, 1.34, 31.67], [-0.63, 8.95, 29.49], [2.09, 1.3, 27.49], [2.11, 8.22, 38.15], [4.81, 0.58, 36.05], [2.11, 8.21, 33.85], [4.82, 0.58, 31.66], [2.15, 8.21, 29.45], [4.79, 0.61, 27.44]], "relaxed_positions_A": [[1.83, 5.55, 6.65], [5.8, 8.46, 6.75], [5.51, 0.89, 6.73], [4.16, 5.48, 6.83], [4.65, 3.16, 6.89], [-1.8, 7.78, 6.88], [6.87, 3.48, 7.16], [2.13, 3.39, 7.05], [-0.45, 5.91, 6.95], [7.79, 1.26, 7.07], [-0.82, 9.1, 8.42], [4.7, 6.98, 8.48], [2.19, 6.78, 8.57], [-0.58, 2.38, 8.72], [-1.57, 4.56, 8.72], [1.6, 9.15, 8.78], [7.09, 6.78, 8.8], [4.24, 2.36, 9.03], [1.75, 2.19, 9.04], [7.22, 0.1, 9.06], [-1.45, 7.88, 10.61], [7.03, 3.44, 10.65], [4.31, 5.92, 10.64], [-0.54, 5.6, 10.75], [1.8, 5.99, 10.82], [8.25, 1.41, 10.81], [2.2, 3.65, 10.9], [0.87, 8.29, 10.96], [0.87, 0.89, 10.97], [4.69, 3.57, 11.03], [4.12, 9.15, 12.51], [7.9, 4.72, 12.59], [-2.46, 7.11, 12.61], [4.01, 1.98, 12.73], [4.86, 6.87, 12.83], [1.62, 2.29, 12.83], [-0.78, 2.6, 12.93], [2.46, 6.63, 13.05], [1.81, 9.02, 13.07], [5.59, 4.59, 13.14], [8.29, 1.01, 14.57], [2.35, 3.7, 14.65], [-0.89, 5.45, 14.66], [1.05, 0.93, 14.74], [-1.81, 7.74, 14.81], [4.66, 3.16, 14.81], [0.53, 8.17, 14.88], [5.43, 7.85, 14.96], [5.94, 1.16, 14.98], [1.42, 5.86, 15.05], [5.7, 4.51, 16.48], [1.42, 2.43, 16.56], [8.67, 2.24, 16.58], [2.71, 7.0, 16.7], [4.86, 0.0, 16.79], [-1.62, 4.58, 16.79], [3.77, 2.15, 16.89], [-2.19, 6.92, 17.01], [5.05, 6.73, 17.03], [0.78, 4.65, 17.11], [5.05, 3.3, 18.54], [0.53, 8.0, 18.61], [1.05, 1.31, 18.63], [5.94, 0.99, 18.71], [8.29, 1.42, 18.78], [1.81, 6.0, 18.78], [5.43, 8.23, 18.84], [7.36, 3.71, 18.93], [4.12, 5.46, 18.94], [-1.81, 8.15, 19.01], [0.85, 4.58, 20.44], [4.68, 0.14, 20.57], [4.07, 2.53, 20.62], [7.3, 6.57, 20.7], [1.64, 2.3, 20.71], [4.88, 6.86, 20.75], [2.48, 7.18, 20.88], [8.96, 2.03, 21.04], [-1.43, 4.44, 21.01], [2.33, 0.01, 20.96], [1.88, 5.56, 22.53], [5.62, 8.21, 22.59], [5.79, 0.9, 22.66], [4.39, 5.38, 22.54], [4.69, 3.11, 22.85], [-1.7, 7.87, 22.73], [7.11, 3.57, 22.95], [2.1, 3.25, 22.83], [-0.49, 5.84, 22.95], [8.02, 1.21, 23.11], [2.99, 0.31, 23.63], [4.83, 6.83, 24.44], [2.53, 6.76, 24.43], [-0.54, 2.28, 24.98], [-1.3, 4.44, 24.66], [1.74, 8.85, 24.6], [-2.71, 8.3, 25.06], [3.75, 3.43, 25.11], [1.81, 1.93, 24.73], [4.16, 9.03, 25.14], [4.78, 7.5, 38.18], [4.24, 9.02, 36.08], [4.79, 7.5, 33.88], [4.25, 9.03, 31.68], [4.83, 7.53, 29.44], [4.2, 9.08, 27.07], [-2.24, 6.74, 38.18], [-2.77, 8.26, 36.08], [-2.23, 6.73, 33.88], [-2.78, 8.27, 31.69], [-2.23, 6.72, 29.53], [-2.71, 8.2, 26.91], [0.46, 5.98, 38.18], [-0.07, 7.5, 36.08], [0.47, 5.97, 33.88], [-0.06, 7.49, 31.7], [0.48, 5.98, 29.51], [-0.07, 7.5, 27.41], [3.16, 5.21, 38.18], [2.63, 6.73, 36.08], [3.17, 5.21, 33.88], [2.65, 6.73, 31.68], [3.17, 5.22, 29.5], [2.65, 6.68, 27.32], [5.86, 4.45, 38.18], [5.32, 5.97, 36.08], [5.87, 4.44, 33.88], [5.33, 5.98, 31.69], [5.81, 4.42, 29.5], [5.33, 5.92, 27.42], [-1.16, 3.69, 38.18], [-1.69, 5.21, 36.08], [-1.15, 3.68, 33.88], [-1.7, 5.2, 31.68], [-1.15, 3.67, 29.5], [-1.73, 5.27, 27.46], [1.54, 2.92, 38.18], [1.01, 4.45, 36.08], [1.55, 2.92, 33.88], [1.01, 4.44, 31.7], [1.57, 2.95, 29.49], [1.01, 4.49, 27.44], [4.24, 2.16, 38.18], [3.71, 3.68, 36.08], [4.25, 2.15, 33.88], [3.7, 3.68, 31.7], [4.25, 2.16, 29.54], [3.74, 3.64, 26.96], [6.94, 1.4, 38.18], [6.4, 2.92, 36.08], [6.95, 1.39, 33.88], [6.42, 2.91, 31.69], [6.97, 1.41, 29.48], [6.39, 2.94, 27.41], [-0.08, 0.63, 38.18], [-0.61, 2.16, 36.08], [-0.07, 0.63, 33.88], [-0.6, 2.15, 31.67], [-0.11, 0.62, 29.43], [-0.6, 2.2, 27.19], [-0.62, 9.03, 38.18], [2.09, 1.39, 36.08], [-0.61, 9.02, 33.88], [2.08, 1.39, 31.69], [-0.65, 8.98, 29.53], [2.09, 1.32, 27.54], [2.08, 8.26, 38.18], [4.78, 0.63, 36.08], [2.09, 8.26, 33.88], [4.79, 0.62, 31.69], [2.14, 8.25, 29.47], [4.79, 0.65, 27.48]], "largest_force_eV_per_A": 0.065}, "notes_on_the_results": {"known_limit": "Against measurements of liquid metals on crystals with a gap, this method's works of separation did worse than predicting no change. They are those of ideal, clean faces, and can be many times the measured ones, above all on diamond, SiC and nitrides. ", "warnings": ["The joined cell has rearranged, moving an atom of O in Pr₂O₃ by 1.6 Å, and another search could end elsewhere."]}, "run_times": ["structure search with the learned potential PET-MAD and D3 (172 atoms): 321 s on 16 vCPUs (AMD EPYC).", "r²SCAN+rVV10 potentials and edges of a bulk crystal in our DFT code (40 atoms): 12 s on 16 vCPUs (AMD EPYC).", "HSE06 band edges of a bulk crystal in our DFT code (40 atoms): 119 s on 60 vCPUs (AMD EPYC).", "r²SCAN+rVV10 relaxation of a slab in our DFT code, 5 runs (72 to 172 atoms): 65 to 2,135 s each on 16 vCPUs (AMD EPYC, Intel Xeon).", "r²SCAN+rVV10 single point of a slab in our DFT code, 2 runs (172 atoms): 387 to 779 s each on 60 vCPUs (Intel Xeon).", "r²SCAN+rVV10 single point of a slab in our DFT code, 3 runs (72 to 100 atoms): 54 to 206 s each on 16 vCPUs (AMD EPYC, Intel Xeon)."]}